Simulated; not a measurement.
{"formula": "BaRh2O4", "space_group": "Pmmn", "property": "Bader charges", "method": {"name": "r²SCAN, with Bader's analysis of the density", "program": "our DFT code", "known_error": "In our tests on over 100 crystals, our DFT code's and VASP's mean charges of an element differed by 0.01 e in the median, and by about 0.3 e at most, in perchlorates, where our DFT code's match a calculation with all the electrons."}, "notes": ["A Bader charge is not an oxidation state: in a salt it's usually smaller, and in an alloy it also counts how the atoms share the space.", "Our own script averages the atoms' charges, and gives any maximum of the density on a bond between two like atoms of a non-metal or metalloid to those atoms.", "The remaining notes are on the crystal's structure and ground state.", "In our tests on compounds of Rh, Ir, Pd, Pt or Au with oxygen or a halogen, the gap in r²SCAN was typically 30 to 50% narrower than HSE06's, which may itself be too wide."], "values": {"mean_charges_e": {"Ba": 1.58, "Rh": 1.3, "O": -1.05}, "mean_basin_volumes_Å3": {"Ba": 26.2, "Rh": 12.3, "O": 12.4}}, "structure": {"origin_choice": 2, "cell": {"a": 6.231, "b": 11.932, "c": 5.406}, "sites": [["Ba", "2a", 0.25, 0.25, 0.1357], ["Ba", "2b", 0.25, 0.75, 0.455], ["Rh", "4c", 0, 0, 0], ["Rh", "4e", 0.25, 0.0036, 0.4997], ["O", "4e", 0.25, 0.0855, 0.8304], ["O", "4e", 0.25, 0.5813, 0.1652], ["O", "8g", 0.0036, 0.5866, 0.6661]], "relaxed_in": "r²SCAN", "starting_structure": "a guess, made by putting other elements into another crystal's structure, and relaxing or resizing it with learned potentials"}, "ground_state": {"method": "r²SCAN", "program": "our DFT code", "energy_above_hull_meV_per_atom": 1, "magnetic_order": "none"}, "run_times": {"this_property": ["Our DFT code, r²SCAN single point with Bader charges (28 atoms, 100 k-points): 18 s on 16 vCPUs (AMD EPYC)."]}}